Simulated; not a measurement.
{"material": "P-62m Pd₂Si(10-10) on Fm-3m LuN(100)", "family": "metals on semiconductors and insulators", "design": {"substrate": "LuN", "film": "Pd2Si", "fit": 1}, "method": "One abrupt interface between two stoichiometric slabs in vacuum, at 0 K, with the film strained to the substrate. Indices are on the axes of each space group's standard setting. Each crystal was relaxed beforehand in r²SCAN+rVV10 in VASP. The learned potential PET-MAD ranked its faces and endings, and with D3 chose the arrangement, and but for magnetic metals and some other magnets set the film's thinning and inner displacements and each slab's far face, which DFT holds as they are. r²SCAN+rVV10 in our DFT code (PAW, 480 eV, dipole correction) relaxed up to 6 Å on each side of the interface, and the same atoms of each slab alone, for up to three pairs of endings. The values are those of the pair with the highest work of separation less the cost of its two cuts, which is the potential's less what the bare slabs gain in DFT. Band edges are those of the unstrained bulk crystals in HSE06, plus any spin–orbit shift from r²SCAN in VASP, lined up by the atoms' potentials in each slab's middle, and followed to the interface along any field there.", "check_against_measurements": {"summary": "The barriers were compared with published measurements on 249 pairs, whatever face was measured and with a pair's two barriers related by its measured gap, and were 0.45 eV off for electrons and 0.53 for holes (root mean square), with the largest misses on wide gaps. Their differences between two substrates under one metal beat predicting none, though for electrons only narrowly without the gaps of over 5 eV, but those between two metals on one substrate didn't: they were 0.44 eV off against 0.38, though 70% of those measured at 0.2 eV or more had the right sign. The works were compared with those of 62 pairs, mostly from liquid drops on ceramics or glass and then raised by 28% (the median by which the solid metals' calculated surface energies exceed their liquids' measured surface tensions), and were 0.76 J/m² too high on average, most of all on nitrides, SiC and diamond, and their differences were worse than predicting none (1.04 against 0.54 J/m²). The dipole is unchecked. Where two metals' barriers were calculated to differ by 0.65 eV or more, the measured difference was typically a third of that, so a ranking of metals is the calculation's, and may not hold in real contacts. The 25 electron barriers that were calculated at 0.6 eV or less, with 1.5 eV or more for holes, were 0.5 eV too low on average. About a fifth of the library was added after this comparison: most of its magnets, ordered alloys and semimetals, every crystal of over 24 atoms, and those with Pr, Nd or a noble gas. Eleven electron barriers with those metals, seven of them Cr's, were then 0.77 eV off, or 0.43 without Cr on BN, which was 2.2 eV too low. Three more were stopped unfinished.", "properties": {"electron barrier": {"bar": "missed, with an error in a change of substrate of 0.63 eV, against a bar of 0.40 and 1.31 for predicting no change", "least_change_taken_as_resolved": "0.65 eV"}, "hole barrier": {"bar": "missed, with an error in a change of substrate of 0.80 eV, against a bar of 0.40 and 1.71 for predicting no change", "least_change_taken_as_resolved": "0.8 eV"}}, "failed": {"a barrier's change between two metals on one substrate": "an error of 0.44 eV, against a bar of 0.40 and 0.38 for predicting no change", "work of separation": "an error in a change of 1.04 J/m², against a bar of 0.45 and 0.54 for predicting no change"}}, "known_limit": "Against measurements of liquid metals on crystals with a gap, this method's works of separation did worse than predicting no change. They are those of ideal, clean faces, and can be many times the measured ones, above all on diamond, SiC and nitrides. Where our DFT code holds a lanthanide's 4f shell in the core, it uses pslibrary's PAW files with an added f projector. That projector was set by agreement with VASP, so a repeat in VASP isn't wholly independent.", "warnings": ["The 4f electrons of Lu are held in the core, as for a trivalent atom, by pslibrary's PAW files with an added f projector that was set by agreement with VASP.", "Nothing tests how far the two crystals would react in time, or whether this interface could be grown. Other faces, endings or oxygen contents can give very different values."], "caution": "Some of these results are doubtful; see the notes after them.", "substrate": {"formula": "LuN", "space_group": "Fm-3m", "lattice_lengths_A": [4.716, 4.716, 4.716], "face": "(100)", "cells_in_the_ending": 1, "outer_planes_before_relaxing": "LuN, LuN at 2.4 Å", "on_the_relaxed_bare_face": "each element's outermost atom lies at a depth of 0.0 Å for Lu and 0.0 Å for N", "hse06_gap_eV": 1.06, "r2scan_rvv10_gap_without_spin_orbit_coupling_eV": 0.58, "spin_orbit_coupling_included": true, "bare_ionisation_energy_eV": 3.94, "bare_electron_affinity_eV": 2.88}, "film": {"formula": "Pd2Si", "space_group": "P-62m", "lattice_lengths_A": [6.466, 6.466, 3.492], "face": "(10-10)", "cells_in_the_ending": 1, "outer_planes_before_relaxing": "Pd, Si at 0.4 Å, Pd at 0.7 Å, Pd at 1.9 Å", "on_the_relaxed_bare_face": "each element's outermost atom lies at a depth of 0.0 Å for Pd and 0.3 Å for Si", "note": "The lattice lengths are the unstrained crystal's, and the bare levels the strained film's.", "bare_work_function_eV": 4.71}, "fit": "1 cell of Pd₂Si(10-10) on 2 of LuN(100), with [0001] along [011], in 22.2 Å² and 67 atoms; the film is strained by +3.1% and −4.5% in the plane and +1.2% along its normal", "values": {"electron_barrier_eV": -0.14, "hole_barrier_eV": 1.21, "work_of_separation_J_per_m2": 2.6, "shortest_distance_across_A": 1.82, "interface_dipole_eV": 1.98}, "standard_errors": {"electron_barrier_eV": 0.2, "hole_barrier_eV": 0.2, "interface_dipole_eV": 0.2}, "definitions": {"electron_barrier_eV": "The substrate's conduction edge less the Fermi level.", "hole_barrier_eV": "The Fermi level less the substrate's valence edge.", "work_of_separation_J_per_m2": "The energy to part the interface into two relaxed slabs, with the film still strained.", "shortest_distance_across_A": "The shortest distance between an atom of the substrate and one of the film.", "interface_dipole_eV": "How far joining raises the film's levels against the substrate's, from where a common vacuum level puts them.", "standard_errors": "Rough allowances for tied endings, a field in a slab, charge in r²SCAN's bands or a semimetal's gap on the k-mesh. They aren't statistical, and leave out the method's own error."}, "search": ["the learned potential PET-MAD, with D3's dispersion, relaxed 30 placings of 3 pairs of endings, and has a work of separation of 2.71 J/m² for this one", "LuN ends, before relaxing and in one cell of its face, in LuN, LuN at 2.4 Å", "Pd₂Si ends, before relaxing and in one cell of its face, in Pd, Si at 0.4 Å, Pd at 0.7 Å, Pd at 1.9 Å"], "other_endings": ["in the same DFT with Pd₂Si ending in Pd₂Si, Pd at 1.5 Å, Si at 1.9 Å, Pd at 2.2 Å, which ranks 0.29 J/m² behind: electron barrier −0.11 eV, hole barrier 1.17 eV, dipole +1.94 eV and work of separation 2.30 J/m², with a bare work function of 4.71 eV for Pd₂Si and Si–N nearest across (its joined cell's furthest atom, of Pd, moved 0.53 Å; less sure, for charge in r²SCAN's own bands and a negative barrier)", "in the same DFT with Pd₂Si ending in Pd, Si at 0.3 Å, Pd at 0.7 Å, Pd₂Si at 2.2 Å, which ranks 0.78 J/m² behind: electron barrier 0.51 eV, hole barrier 0.55 eV, dipole +1.46 eV and work of separation 1.69 J/m², with a bare work function of 4.86 eV for Pd₂Si and Pd–N nearest across (its joined cell's furthest atom, of Pd, moved 0.44 Å)"], "bonding": "shortest distance across 1.82 Å (Si–N, the film's atom first); contacts within 1.17 times their covalent radii and 0.7 Å of both atoms' shortest: Si–N 4.5 per nm² at 1.82 Å, Pd–N 4.5 per nm² at 2.18 Å, Pd–Lu 9.0 per nm² at 2.77–3.21 Å", "structure": {"cell_A": [[3.335, 0.0, 0.0], [0.0, 6.669, 0.0], [0.0, 0.0, 51.84]], "symbols": "Lu N Lu N Lu N Lu N Lu N Lu N Lu N Lu N Lu N Lu N Lu N Lu N Lu N Lu N Lu N Lu N Lu N Lu N Lu N Lu N Pd Pd Si Pd Si Pd Pd Si Pd Pd Pd Si Pd Si Pd Pd Si Pd Pd Pd Si Pd Si Pd Pd Si Pd", "substrate_atoms": 40, "positions_from_the_learned_potential_A": [[1.67, 1.67, 6.69], [0.0, 3.34, 6.69], [0.0, 6.67, 8.99], [1.67, 1.67, 8.98], [1.67, 1.67, 11.34], [3.33, 0.0, 11.34], [0.0, 0.0, 13.69], [1.67, 1.67, 13.69], [1.67, 1.67, 16.05], [0.0, 0.0, 16.05], [0.0, 0.0, 18.41], [1.67, 1.67, 18.41], [1.67, 1.67, 20.77], [0.0, 0.0, 20.77], [0.0, 0.0, 23.12], [1.67, 1.67, 23.12], [1.66, 1.66, 25.43], [3.33, 6.65, 25.49], [3.33, 0.06, 27.81], [1.67, 1.66, 27.63], [1.67, 5.0, 6.69], [0.0, 0.0, 6.69], [0.0, 3.33, 8.99], [1.67, 5.0, 8.98], [1.67, 5.0, 11.34], [3.33, 3.33, 11.34], [0.0, 3.33, 13.69], [1.67, 5.0, 13.69], [1.67, 5.0, 16.05], [0.0, 3.33, 16.05], [0.0, 3.33, 18.41], [1.67, 5.0, 18.41], [1.67, 5.0, 20.77], [0.0, 3.33, 20.77], [0.0, 3.33, 23.12], [1.67, 5.0, 23.12], [1.67, 5.0, 25.46], [0.0, 3.36, 25.49], [3.33, 3.25, 27.84], [1.67, 5.02, 27.91], [3.33, 2.53, 44.88], [1.67, 0.17, 45.15], [3.33, 5.13, 45.11], [1.67, 4.33, 43.61], [1.66, 1.84, 43.3], [3.33, 6.48, 42.89], [3.33, 3.19, 41.7], [1.67, 5.24, 41.36], [1.67, 1.01, 41.01], [3.33, 5.95, 39.5], [1.67, 3.7, 39.5], [3.33, 1.92, 39.5], [1.67, 1.02, 37.99], [1.67, 5.25, 37.61], [3.33, 3.22, 37.28], [3.33, 6.55, 36.06], [1.67, 1.92, 35.72], [1.67, 4.36, 35.35], [3.33, 2.64, 33.82], [1.67, 0.4, 33.77], [3.33, 5.33, 33.88], [1.66, 4.49, 32.48], [1.66, 2.0, 32.03], [3.33, 6.27, 31.07], [3.33, 3.45, 30.61], [1.66, 5.08, 29.75], [1.66, 1.4, 29.81]], "relaxed_positions_A": [[1.67, 1.67, 6.69], [0.0, 3.34, 6.69], [0.0, 6.67, 8.99], [1.67, 1.67, 8.98], [1.67, 1.67, 11.34], [3.33, 0.0, 11.34], [0.0, 0.0, 13.69], [1.67, 1.67, 13.69], [1.67, 1.67, 16.05], [0.0, 0.0, 16.05], [0.0, 0.0, 18.41], [1.67, 1.67, 18.41], [1.67, 1.67, 20.77], [0.0, 0.0, 20.77], [0.0, 0.0, 23.12], [1.67, 1.67, 23.12], [1.67, 1.67, 25.44], [3.33, 6.65, 25.49], [3.33, 0.07, 27.82], [1.67, 1.66, 27.63], [1.67, 5.0, 6.69], [0.0, 0.0, 6.69], [0.0, 3.33, 8.99], [1.67, 5.0, 8.98], [1.67, 5.0, 11.34], [3.33, 3.33, 11.34], [0.0, 3.33, 13.69], [1.67, 5.0, 13.69], [1.67, 5.0, 16.05], [0.0, 3.33, 16.05], [0.0, 3.33, 18.41], [1.67, 5.0, 18.41], [1.67, 5.0, 20.77], [0.0, 3.33, 20.77], [0.0, 3.33, 23.12], [1.67, 5.0, 23.12], [1.67, 5.0, 25.48], [-0.0, 3.36, 25.5], [3.33, 3.24, 27.84], [1.67, 5.02, 27.92], [3.33, 2.52, 44.93], [1.67, 0.16, 45.2], [3.33, 5.11, 45.17], [1.67, 4.31, 43.66], [1.66, 1.82, 43.35], [3.33, 6.46, 42.94], [3.33, 3.17, 41.75], [1.67, 5.22, 41.41], [1.67, 1.0, 41.07], [3.33, 5.94, 39.55], [1.67, 3.68, 39.55], [3.33, 1.9, 39.55], [1.67, 1.01, 38.04], [1.67, 5.24, 37.67], [3.33, 3.2, 37.33], [3.33, 6.53, 36.11], [1.67, 1.9, 35.77], [1.67, 4.34, 35.4], [3.33, 2.63, 33.83], [1.67, 0.38, 33.81], [3.33, 5.3, 33.93], [1.67, 4.51, 32.49], [1.67, 1.98, 32.06], [3.33, 6.28, 30.99], [3.33, 3.5, 30.6], [1.67, 5.09, 29.74], [1.67, 1.49, 29.8]], "largest_force_eV_per_A": 0.011}, "notes_on_the_results": {"warnings": ["The Fermi level has reached r²SCAN's own conduction band, whose carriers hold it back, so the barriers are less sure. The edges are read just behind the relaxed atoms.", "A negative barrier's size isn't reliable, since the edges were corrected after the charge had settled, and the k-mesh misses the band's extremum. It means that there is little or no barrier, and that the other is about the gap."]}, "run_times": ["structure search with the learned potential PET-MAD and D3 (67 atoms): 131 s on 16 vCPUs (AMD EPYC).", "r²SCAN+rVV10 potentials and edges of a bulk crystal in our DFT code (2 atoms): 7 s on 16 vCPUs (AMD EPYC).", "HSE06 band edges of a bulk crystal in our DFT code (2 atoms): 9 s on 16 vCPUs (AMD EPYC).", "r²SCAN+rVV10 relaxation of a slab in our DFT code, 4 runs (40 to 67 atoms): 117 to 1,124 s each on 16 vCPUs (AMD EPYC, Intel Xeon).", "r²SCAN+rVV10 single point of a slab in our DFT code, 4 runs (40 to 67 atoms): 106 to 661 s each on 16 vCPUs (AMD EPYC).", "r²SCAN+rVV10 relaxation of a slab in our DFT code, 3 runs (27 atoms): 56 to 81 s each on 16 vCPUs (AMD EPYC, Intel Xeon).", "r²SCAN+rVV10 single point of a slab in our DFT code, 3 runs (27 atoms): 31 to 49 s each on 16 vCPUs (AMD EPYC)."]}